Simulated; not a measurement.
{"material": "P4₂/mbc SeO₂(100) on R-3c Al₂O₃(11-23)", "family": "junctions of semiconductors and insulators", "design": {"substrate": "Al2O3", "film": "SeO2", "fit": 1}, "method": "One abrupt interface between two stoichiometric slabs in vacuum, at 0 K, with the film strained to the substrate. Indices are on the axes of each space group's standard setting. Each crystal was relaxed beforehand in r²SCAN+rVV10 in VASP. The learned potential PET-MAD ranked its faces and endings, and with D3 chose the arrangement, and but for magnetic metals and some other magnets set the film's thinning and inner displacements and each slab's far face, which DFT holds as they are. r²SCAN+rVV10 in our DFT code (PAW, 480 eV, dipole correction) relaxed up to 6 Å on each side of the interface, and the same atoms of each slab alone, for up to three pairs of endings. The values are those of the pair with the highest work of separation less the cost of its two cuts, which is the potential's less what the bare slabs gain in DFT. Band edges are those of the unstrained bulk crystals in HSE06, plus any spin–orbit shift from r²SCAN in VASP, lined up by the atoms' potentials in each slab's middle, and followed to the interface along any field there.", "check_against_measurements": {"summary": "The valence offsets were compared with published measurements on 103 pairs, whatever face was measured, and the conduction offsets on 40, many of them derived from measured gaps. They were 0.91 and 0.93 eV off (root mean square). Half of the valence offsets were within 0.38 eV, but 19 missed by over 1 eV, and the worst by 3.9 eV. Sorted afterwards, those with a face that is said to be made neutral by a partly filled plane, or with a warning of a field, did no better than predicting no change, and those with a gap of over 6 eV were about 1.2 eV off. The work and the dipole are unchecked. About a fifth of the library was added after this comparison: most of its magnets, ordered alloys and semimetals, every crystal of over 24 atoms, and those with Pr, Nd or a noble gas.", "properties": {"valence offset": {"bar": "missed, with a mean error in a change of 0.92 eV, against a bar of 0.35 and 1.76 for predicting no change", "least_change_taken_as_resolved": "0.95 eV"}, "conduction offset": {"bar": "missed, with a mean error in a change of 0.70 eV, against a bar of 0.35 and 1.42 for predicting no change", "least_change_taken_as_resolved": "0.95 eV"}}}, "known_limit": "Our DFT code often warns that a k-mesh, which is shifted off Γ, lacks the crystal's symmetry. For 107 bulk crystals with that warning, the HSE06 gaps were within 0.1 eV of VASP's. Its effect on the slabs is untested.", "warnings": ["Nothing tests how far the two crystals would react in time, or whether this interface could be grown. Other faces, endings or oxygen contents can give very different values."], "caution": "Some of these results are doubtful; see the notes after them.", "substrate": {"formula": "Al2O3", "space_group": "R-3c", "lattice_lengths_A": [4.749, 4.749, 12.952], "face": "(11-23)", "cells_in_the_ending": 1, "outer_planes_before_relaxing": "Al, AlO₃ at 0.8 Å, AlO₃ at 1.1 Å, Al₂ at 2.0 Å (the cut goes through a plane of Al₂, and leaves it partly filled, with Al)", "on_the_relaxed_bare_face": "each element's outermost atom lies at a depth of 0.0 Å for O and 0.0 Å for Al", "hse06_gap_eV": 8.2, "r2scan_rvv10_gap_without_spin_orbit_coupling_eV": 7.18, "spin_orbit_coupling_included": false, "bare_ionisation_energy_eV": 7.59, "bare_electron_affinity_eV": -0.61}, "film": {"formula": "SeO2", "space_group": "P4_2/mbc", "lattice_lengths_A": [8.244, 8.244, 5.059], "face": "(100)", "cells_in_the_ending": 1, "outer_planes_before_relaxing": "O, SeO₂ at 1.6 Å, SeO at 2.1 Å, SeO at 3.1 Å", "on_the_relaxed_bare_face": "each element's outermost atom lies at a depth of 0.0 Å for O and 1.6 Å for Se", "note": "The lattice lengths are the unstrained crystal's, and the bare levels the strained film's.", "hse06_gap_eV": 5.02, "r2scan_rvv10_gap_without_spin_orbit_coupling_eV": 4.0, "spin_orbit_coupling_included": true, "bare_ionisation_energy_eV": 9.26, "bare_electron_affinity_eV": 4.24}, "fit": "2 cells of SeO₂(100) on 2 of Al₂O₃(11-23), with [001] along [01-1-1], in 81.1 Å² and 280 atoms; the film is strained by +1.9% and −4.6% in the plane and +2.9% along its normal", "values": {"valence_offset_eV": -3.25, "conduction_offset_eV": -6.43, "work_of_separation_J_per_m2": 0.56, "shortest_distance_across_A": 1.87, "interface_dipole_eV": -1.58, "alignment": "staggered (type II), with the lower conduction edge in SeO₂ and the higher valence edge in Al₂O₃"}, "standard_errors": {}, "definitions": {"valence_offset_eV": "The film's valence edge less the substrate's.", "conduction_offset_eV": "The film's conduction edge less the substrate's.", "work_of_separation_J_per_m2": "The energy to part the interface into two relaxed slabs, with the film still strained.", "shortest_distance_across_A": "The shortest distance between an atom of the substrate and one of the film.", "interface_dipole_eV": "How far joining raises the film's levels against the substrate's, from where a common vacuum level puts them."}, "search": ["the learned potential PET-MAD, with D3's dispersion, relaxed 32 placings, and has a work of separation of 0.98 J/m² for this one", "Al₂O₃ ends, before relaxing and in one cell of its face, in Al, AlO₃ at 0.8 Å, AlO₃ at 1.1 Å, Al₂ at 2.0 Å (the cut goes through a plane of Al₂, and leaves it partly filled, with Al)", "SeO₂ ends, before relaxing and in one cell of its face, in O, SeO₂ at 1.6 Å, SeO at 2.1 Å, SeO at 3.1 Å"], "other_endings": [], "bonding": "shortest distance across 1.87 Å (O–Al, the film's atom first); contacts within 1.17 times their covalent radii and 0.7 Å of both atoms' shortest: O–Al 2.5 per nm² at 1.87–1.89 Å", "structure": {"cell_A": [[5.115, 0.0, 0.0], [-0.705, 15.849, 0.0], [0.0, 0.0, 53.76]], "symbols": "Al O Al O O Al O O O Al Al O O O Al Al O O O Al Al O O O Al Al O O O Al Al O O O Al Al O O O Al Al O O O Al Al O O O Al Al O Al O O Al O O O Al Al O O O Al Al O O O Al Al O O O Al Al O O O Al Al O Al O O Al O O O Al Al O O O Al Al O O O Al Al O O O Al Al O O O Al Al O O O Al Al O O O Al Al O O O Al Al O O O Al Al O Al O O Al O O O Al Al O O O Al Al O O O Al Al O O O Al Al O O O Al O Se O O O Se Se O O O Se O O Se O O O Se Se O O O Se O O Se O O O Se Se O O O Se O O Se O O O Se Se O O O Se O O Se O O O Se Se O O O Se O O Se O O O Se Se O O O Se O O Se O O O Se Se O O O Se O O Se O O O Se Se O O O Se O O Se O O O Se Se O O O Se O O Se O O O Se Se O O O Se O", "substrate_atoms": 160, "positions_from_the_learned_potential_A": [[4.42, 0.34, 7.11], [2.74, 0.62, 7.12], [2.48, 4.96, 7.46], [3.43, 3.36, 7.28], [4.1, 5.74, 7.3], [2.05, 2.3, 7.6], [1.08, 3.88, 7.39], [0.41, 1.46, 7.62], [1.6, 6.6, 7.54], [4.78, 6.99, 8.32], [4.71, 4.22, 8.29], [2.78, 4.92, 9.29], [3.49, 7.65, 9.43], [2.01, 2.16, 9.45], [0.25, 1.39, 9.48], [2.02, 6.52, 9.67], [3.9, 0.23, 9.55], [0.28, 5.72, 9.59], [4.57, 3.01, 9.76], [2.79, 3.53, 10.43], [2.47, 0.74, 10.66], [0.64, 1.24, 11.33], [1.32, 4.02, 11.48], [2.0, 6.44, 11.48], [0.21, 5.63, 11.48], [-0.12, 2.88, 11.72], [3.88, 4.5, 11.72], [3.21, 2.07, 11.72], [4.56, 7.27, 11.89], [2.77, 7.77, 12.52], [2.44, 5.01, 12.76], [0.65, 5.51, 13.4], [4.23, 0.36, 13.56], [4.91, 2.79, 13.56], [3.12, 1.98, 13.56], [-0.12, 7.15, 13.8], [1.68, 0.84, 13.8], [3.21, 6.34, 13.8], [2.35, 3.61, 13.97], [0.56, 4.11, 14.61], [0.23, 1.36, 14.84], [3.56, 1.86, 15.48], [4.23, 4.63, 15.64], [-0.21, 7.06, 15.64], [3.12, 6.25, 15.65], [2.79, 3.49, 15.88], [1.68, 5.11, 15.88], [1.0, 2.68, 15.88], [2.35, 7.88, 16.05], [3.47, 0.46, 16.69], [0.23, 5.63, 16.92], [3.56, 6.12, 17.56], [0.91, 2.59, 17.73], [2.03, 0.97, 17.73], [2.7, 3.4, 17.73], [2.81, 7.78, 18.03], [4.58, 1.45, 17.93], [1.02, 6.95, 17.93], [0.16, 4.22, 18.09], [3.47, 4.72, 18.79], [3.12, 1.95, 19.03], [1.35, 2.46, 19.68], [2.03, 5.24, 19.8], [2.73, 7.68, 19.85], [0.98, 6.85, 19.79], [0.59, 4.1, 20.02], [4.62, 5.74, 19.99], [3.94, 3.29, 19.99], [3.14, 0.54, 20.14], [1.2, 1.21, 21.16], [3.29, 6.34, 21.12], [1.4, 6.75, 21.79], [4.84, 1.57, 22.08], [0.42, 4.04, 21.85], [3.88, 3.18, 21.83], [3.43, 0.48, 21.95], [2.49, 2.08, 22.16], [4.01, 7.61, 22.12], [3.13, 4.83, 22.23], [1.47, 5.17, 22.59], [1.51, 8.26, 7.11], [-0.17, 8.54, 7.12], [-0.43, 12.88, 7.46], [0.52, 11.28, 7.28], [1.19, 13.66, 7.3], [4.25, 10.22, 7.6], [3.28, 11.81, 7.39], [2.61, 9.39, 7.62], [3.8, 14.53, 7.54], [1.87, 14.92, 8.32], [1.8, 12.15, 8.29], [-0.13, 12.84, 9.29], [0.58, 15.57, 9.43], [4.21, 10.09, 9.45], [2.46, 9.31, 9.48], [4.23, 14.44, 9.67], [0.99, 8.16, 9.55], [2.49, 13.64, 9.59], [1.66, 10.93, 9.76], [-0.12, 11.45, 10.43], [4.67, 8.66, 10.66], [2.84, 9.16, 11.33], [3.53, 11.94, 11.48], [4.2, 14.37, 11.48], [2.41, 13.56, 11.48], [2.09, 10.8, 11.72], [0.97, 12.42, 11.72], [0.3, 9.99, 11.72], [1.65, 15.19, 11.89], [-0.14, 15.69, 12.52], [-0.47, 12.94, 12.76], [2.85, 13.44, 13.4], [1.32, 8.29, 13.56], [2.0, 10.71, 13.56], [0.21, 9.9, 13.56], [2.09, 15.07, 13.8], [3.88, 8.77, 13.8], [0.3, 14.26, 13.8], [4.56, 11.54, 13.97], [2.77, 12.04, 14.61], [2.44, 9.28, 14.84], [0.65, 9.78, 15.48], [1.32, 12.55, 15.64], [2.0, 14.98, 15.64], [0.21, 14.17, 15.65], [-0.12, 11.42, 15.88], [3.88, 13.03, 15.88], [3.21, 10.61, 15.88], [-0.56, 15.81, 16.05], [0.56, 8.38, 16.69], [2.44, 13.55, 16.92], [0.65, 14.05, 17.56], [3.12, 10.52, 17.73], [4.23, 8.9, 17.73], [-0.21, 11.33, 17.73], [-0.1, 15.7, 18.04], [1.67, 9.38, 17.93], [3.22, 14.87, 17.93], [2.36, 12.15, 18.1], [0.54, 12.66, 18.8], [0.21, 9.87, 19.02], [3.54, 10.37, 19.68], [4.2, 13.17, 19.81], [-0.2, 15.61, 19.86], [3.16, 14.77, 19.79], [2.76, 12.01, 20.0], [1.67, 13.67, 20.02], [0.98, 11.22, 19.99], [0.24, 8.46, 20.13], [3.39, 9.15, 21.16], [0.33, 14.26, 21.17], [3.59, 14.68, 21.83], [1.91, 9.51, 22.06], [2.56, 11.95, 21.8], [0.92, 11.11, 21.84], [0.52, 8.4, 21.94], [-0.44, 9.99, 22.19], [1.1, 15.54, 22.13], [0.11, 12.75, 22.33], [3.52, 13.09, 22.61], [2.22, 1.5, 46.65], [2.26, 1.38, 45.07], [1.01, 0.02, 44.76], [3.56, 0.08, 44.84], [4.82, 2.72, 44.78], [4.74, 4.28, 44.31], [4.82, 0.24, 43.59], [4.42, 6.6, 43.05], [3.29, 4.11, 43.26], [0.81, 4.23, 42.95], [2.15, 5.48, 42.84], [2.34, 0.66, 42.23], [2.25, 5.53, 41.23], [2.38, 0.85, 40.61], [1.13, 2.16, 40.44], [3.69, 2.11, 40.51], [4.35, 15.46, 40.33], [4.74, 5.97, 39.92], [4.93, 2.03, 39.2], [4.9, 3.59, 38.77], [3.5, 6.07, 38.61], [0.93, 6.1, 38.66], [2.2, 4.8, 38.53], [2.43, 1.65, 37.99], [2.2, 4.65, 36.9], [2.43, 1.49, 36.35], [1.13, 0.23, 36.26], [3.69, 0.18, 36.2], [4.86, 2.69, 36.08], [4.83, 4.25, 35.67], [5.0, 0.29, 34.95], [4.68, 6.65, 34.53], [3.52, 4.14, 34.42], [0.96, 4.18, 34.36], [2.25, 5.45, 34.27], [2.39, 0.67, 33.75], [2.25, 5.61, 32.64], [2.39, 0.82, 32.11], [1.14, 2.13, 31.96], [3.68, 2.09, 32.02], [4.35, 15.46, 31.84], [4.74, 5.97, 31.44], [4.93, 2.03, 30.72], [4.9, 3.6, 30.29], [3.5, 6.03, 30.09], [0.94, 6.1, 30.16], [2.18, 4.81, 30.08], [2.42, 1.46, 29.38], [2.15, 4.55, 28.44], [2.24, 1.49, 27.78], [0.85, 0.28, 27.72], [3.35, 0.13, 27.16], [4.33, 2.64, 27.64], [4.31, 4.23, 27.27], [4.91, 0.35, 26.28], [4.43, 6.64, 25.92], [3.11, 4.17, 25.88], [0.58, 4.02, 26.09], [1.75, 5.35, 25.91], [1.5, 5.61, 24.33], [1.87, 9.42, 46.65], [1.91, 9.3, 45.07], [0.66, 7.95, 44.76], [3.21, 8.0, 44.84], [4.46, 10.65, 44.78], [4.39, 12.2, 44.31], [4.46, 8.16, 43.59], [4.07, 14.52, 43.05], [2.93, 12.03, 43.26], [0.45, 12.16, 42.95], [1.8, 13.41, 42.84], [1.99, 8.59, 42.23], [1.89, 13.46, 41.23], [2.03, 8.78, 40.61], [0.78, 10.08, 40.44], [3.34, 10.04, 40.51], [4.71, 7.53, 40.33], [4.39, 13.89, 39.92], [4.58, 9.95, 39.2], [4.55, 11.51, 38.77], [3.15, 13.99, 38.61], [0.58, 14.02, 38.66], [1.85, 12.73, 38.53], [2.08, 9.57, 37.99], [1.85, 12.57, 36.9], [2.08, 9.41, 36.35], [0.77, 8.16, 36.26], [3.34, 8.11, 36.2], [4.51, 10.62, 36.08], [4.48, 12.18, 35.67], [4.65, 8.22, 34.95], [4.33, 14.58, 34.53], [3.16, 12.07, 34.42], [0.6, 12.11, 34.36], [1.9, 13.37, 34.27], [2.03, 8.59, 33.75], [1.9, 13.54, 32.64], [2.03, 8.74, 32.11], [0.79, 10.06, 31.96], [3.33, 10.01, 32.02], [4.71, 7.53, 31.84], [4.39, 13.89, 31.44], [4.58, 9.95, 30.72], [4.54, 11.52, 30.28], [3.15, 13.98, 30.1], [0.59, 14.02, 30.16], [1.85, 12.75, 30.03], [1.93, 9.51, 29.35], [1.86, 12.57, 28.38], [2.05, 9.48, 27.75], [0.92, 8.1, 27.26], [3.41, 8.24, 27.67], [-0.2, 10.61, 27.56], [-0.24, 12.19, 27.17], [4.54, 8.22, 26.28], [4.41, 14.67, 25.77], [3.45, 11.94, 26.03], [0.89, 12.14, 25.75], [2.31, 13.27, 25.72], [2.52, 13.34, 24.11]], "relaxed_positions_A": [[4.42, 0.34, 7.11], [2.74, 0.62, 7.12], [2.48, 4.96, 7.46], [3.43, 3.36, 7.28], [4.1, 5.74, 7.3], [2.05, 2.3, 7.6], [1.08, 3.88, 7.39], [0.41, 1.46, 7.62], [1.6, 6.6, 7.54], [4.78, 6.99, 8.32], [4.71, 4.22, 8.29], [2.78, 4.92, 9.29], [3.49, 7.65, 9.43], [2.01, 2.16, 9.45], [0.25, 1.39, 9.48], [2.02, 6.52, 9.67], [3.9, 0.23, 9.55], [0.28, 5.72, 9.59], [4.57, 3.01, 9.76], [2.79, 3.53, 10.43], [2.47, 0.74, 10.66], [0.64, 1.24, 11.33], [1.32, 4.02, 11.48], [2.0, 6.44, 11.48], [0.21, 5.63, 11.48], [-0.12, 2.88, 11.72], [3.88, 4.5, 11.72], [3.21, 2.07, 11.72], [4.56, 7.27, 11.89], [2.77, 7.77, 12.52], [2.44, 5.01, 12.76], [0.65, 5.51, 13.4], [4.23, 0.36, 13.56], [4.91, 2.79, 13.56], [3.12, 1.98, 13.56], [-0.12, 7.15, 13.8], [1.68, 0.84, 13.8], [3.21, 6.34, 13.8], [2.35, 3.61, 13.97], [0.56, 4.11, 14.61], [0.23, 1.36, 14.84], [3.56, 1.86, 15.48], [4.23, 4.63, 15.64], [-0.21, 7.06, 15.64], [3.12, 6.25, 15.65], [2.79, 3.49, 15.88], [1.68, 5.11, 15.88], [1.0, 2.68, 15.88], [2.35, 7.88, 16.05], [3.47, 0.46, 16.69], [0.23, 5.63, 16.92], [3.56, 6.12, 17.56], [0.91, 2.59, 17.73], [2.03, 0.97, 17.73], [2.7, 3.4, 17.73], [2.81, 7.78, 17.99], [4.59, 1.45, 17.96], [1.03, 6.94, 17.95], [0.16, 4.22, 18.12], [3.46, 4.73, 18.77], [3.13, 1.95, 19.01], [1.36, 2.46, 19.69], [2.04, 5.25, 19.84], [2.73, 7.69, 19.86], [0.98, 6.86, 19.78], [0.58, 4.1, 20.0], [4.63, 5.74, 20.01], [3.92, 3.29, 20.01], [3.12, 0.55, 20.16], [1.2, 1.21, 21.12], [3.31, 6.35, 21.11], [1.41, 6.76, 21.8], [4.85, 1.56, 22.08], [0.42, 4.02, 21.86], [3.88, 3.18, 21.83], [3.43, 0.49, 21.96], [2.49, 2.08, 22.2], [4.02, 7.61, 22.15], [3.16, 4.83, 22.27], [1.48, 5.16, 22.5], [1.51, 8.26, 7.11], [-0.17, 8.54, 7.12], [-0.43, 12.88, 7.46], [0.52, 11.28, 7.28], [1.19, 13.66, 7.3], [4.25, 10.22, 7.6], [3.28, 11.81, 7.39], [2.61, 9.39, 7.62], [3.8, 14.53, 7.54], [1.87, 14.92, 8.32], [1.8, 12.15, 8.29], [-0.13, 12.84, 9.29], [0.58, 15.57, 9.43], [4.21, 10.09, 9.45], [2.46, 9.31, 9.48], [4.23, 14.44, 9.67], [0.99, 8.16, 9.55], [2.49, 13.64, 9.59], [1.66, 10.93, 9.76], [-0.12, 11.45, 10.43], [4.67, 8.66, 10.66], [2.84, 9.16, 11.33], [3.53, 11.94, 11.48], [4.2, 14.37, 11.48], [2.41, 13.56, 11.48], [2.09, 10.8, 11.72], [0.97, 12.42, 11.72], [0.3, 9.99, 11.72], [1.65, 15.19, 11.89], [-0.14, 15.69, 12.52], [-0.47, 12.94, 12.76], [2.85, 13.44, 13.4], [1.32, 8.29, 13.56], [2.0, 10.71, 13.56], [0.21, 9.9, 13.56], [2.09, 15.07, 13.8], [3.88, 8.77, 13.8], [0.3, 14.26, 13.8], [4.56, 11.54, 13.97], [2.77, 12.04, 14.61], [2.44, 9.28, 14.84], [0.65, 9.78, 15.48], [1.32, 12.55, 15.64], [2.0, 14.98, 15.64], [0.21, 14.17, 15.65], [-0.12, 11.42, 15.88], [3.88, 13.03, 15.88], [3.21, 10.61, 15.88], [-0.56, 15.81, 16.05], [0.56, 8.38, 16.69], [2.44, 13.55, 16.92], [0.65, 14.05, 17.56], [3.12, 10.52, 17.73], [4.23, 8.9, 17.73], [-0.21, 11.33, 17.73], [-0.11, 15.7, 18.0], [1.68, 9.38, 17.95], [3.22, 14.87, 17.95], [2.36, 12.15, 18.13], [0.53, 12.66, 18.78], [0.21, 9.87, 19.0], [3.54, 10.38, 19.69], [4.21, 13.17, 19.86], [-0.2, 15.62, 19.87], [3.16, 14.78, 19.77], [2.76, 12.01, 19.99], [1.69, 13.67, 20.04], [0.97, 11.22, 20.01], [0.22, 8.47, 20.15], [3.39, 9.14, 21.13], [0.35, 14.27, 21.15], [3.61, 14.7, 21.85], [1.92, 9.49, 22.09], [2.57, 11.92, 21.81], [0.92, 11.1, 21.84], [0.52, 8.4, 21.94], [-0.44, 9.99, 22.19], [1.1, 15.54, 22.16], [0.14, 12.75, 22.37], [3.56, 13.08, 22.52], [2.23, 1.47, 46.5], [2.27, 1.35, 44.91], [1.02, -0.0, 44.6], [3.57, 0.05, 44.68], [4.82, 2.7, 44.62], [4.75, 4.25, 44.15], [4.82, 0.21, 43.43], [4.43, 6.57, 42.9], [3.29, 4.08, 43.11], [0.81, 4.21, 42.8], [2.16, 5.46, 42.69], [2.35, 0.64, 42.07], [2.25, 5.51, 41.07], [2.38, 0.83, 40.46], [1.13, 2.13, 40.29], [3.69, 2.09, 40.36], [4.36, 15.43, 40.17], [4.75, 5.94, 39.77], [4.93, 2.0, 39.05], [4.91, 3.56, 38.61], [3.51, 6.04, 38.46], [0.94, 6.07, 38.51], [2.21, 4.78, 38.38], [2.44, 1.62, 37.83], [2.21, 4.62, 36.74], [2.44, 1.46, 36.2], [1.13, 0.21, 36.11], [3.7, 0.16, 36.05], [4.87, 2.67, 35.93], [4.84, 4.23, 35.51], [5.01, 0.27, 34.8], [4.69, 6.63, 34.38], [3.52, 4.12, 34.26], [0.96, 4.16, 34.21], [2.26, 5.42, 34.12], [2.39, 0.64, 33.59], [2.26, 5.59, 32.48], [2.39, 0.79, 31.96], [1.14, 2.11, 31.81], [3.68, 2.06, 31.87], [4.36, 15.43, 31.69], [4.75, 5.94, 31.29], [4.93, 2.0, 30.57], [4.91, 3.58, 30.16], [3.5, 5.99, 29.97], [0.96, 6.06, 30.05], [2.19, 4.74, 29.95], [2.47, 1.49, 29.29], [2.14, 4.47, 28.35], [2.32, 1.46, 27.66], [0.91, 0.28, 27.65], [3.41, 0.1, 27.12], [4.39, 2.57, 27.48], [4.41, 4.16, 27.07], [4.98, 0.26, 26.18], [4.34, 6.56, 25.83], [3.18, 4.1, 25.75], [0.67, 3.96, 25.97], [1.85, 5.34, 25.81], [1.54, 5.71, 24.28], [1.87, 9.4, 46.5], [1.91, 9.28, 44.91], [0.67, 7.92, 44.6], [3.21, 7.98, 44.68], [4.47, 10.62, 44.62], [4.39, 12.17, 44.15], [4.47, 8.14, 43.43], [4.08, 14.5, 42.9], [2.94, 12.0, 43.11], [0.46, 12.13, 42.8], [1.8, 13.38, 42.69], [2.0, 8.56, 42.07], [1.9, 13.43, 41.07], [2.03, 8.75, 40.46], [0.78, 10.05, 40.29], [3.34, 10.01, 40.36], [4.71, 7.51, 40.17], [4.4, 13.87, 39.77], [4.58, 9.93, 39.05], [4.56, 11.49, 38.61], [3.15, 13.96, 38.46], [0.59, 14.0, 38.51], [1.86, 12.7, 38.38], [2.09, 9.55, 37.83], [1.86, 12.55, 36.74], [2.08, 9.39, 36.2], [0.78, 8.13, 36.11], [3.35, 8.08, 36.05], [4.52, 10.59, 35.93], [4.48, 12.15, 35.51], [4.66, 8.19, 34.8], [4.34, 14.55, 34.38], [3.17, 12.04, 34.26], [0.61, 12.08, 34.21], [1.9, 13.35, 34.12], [2.04, 8.57, 33.59], [1.9, 13.51, 32.48], [2.04, 8.72, 31.96], [0.79, 10.03, 31.81], [3.33, 9.99, 31.87], [4.71, 7.51, 31.69], [4.4, 13.87, 31.29], [4.58, 9.93, 30.57], [4.54, 11.5, 30.16], [3.16, 13.95, 29.98], [0.6, 13.98, 30.03], [1.86, 12.7, 29.9], [1.84, 9.45, 29.23], [1.89, 12.48, 28.28], [1.95, 9.41, 27.6], [0.84, 8.04, 27.13], [3.31, 8.19, 27.53], [-0.24, 10.5, 27.42], [-0.32, 12.09, 26.99], [4.44, 8.15, 26.12], [4.43, 14.53, 25.82], [3.36, 11.85, 25.95], [0.84, 12.04, 25.62], [2.23, 13.23, 25.62], [2.5, 13.41, 24.05]], "largest_force_eV_per_A": 0.125}, "notes_on_the_results": {"warnings": ["The slab of Al₂O₃ carries a field, by which its levels are put 0.13 eV higher at the interface than in its middle. The values are less sure for that.", "Al₂O₃'s bare levels, and so the dipole, are those of its partly filled plane, and may be far from a real surface's. So may the line-up, where the crystals hardly bond.", "In the joined cell, through much of the slab of SeO₂, some distances between neighbours have changed by about 0.3 Å beyond any strain, so it may no longer have the structure that is named."]}, "run_times": ["structure search with the learned potential PET-MAD and D3 (280 atoms): 884 s on 16 vCPUs (AMD EPYC).", "r²SCAN+rVV10 potentials and edges of a bulk crystal in our DFT code, 2 runs (10 to 24 atoms): 6 to 8 s each on 16 vCPUs (AMD EPYC).", "HSE06 band edges of a bulk crystal in our DFT code, 2 runs (10 to 24 atoms): 14 to 20 s each on 16 vCPUs (AMD EPYC, Intel Xeon).", "r²SCAN+rVV10 relaxation of a slab in our DFT code, 4 runs (120 to 280 atoms): 155 to 3,864 s each on 16 vCPUs (AMD EPYC, Intel Xeon).", "r²SCAN+rVV10 single point of a slab in our DFT code, 3 runs (120 to 280 atoms): 52 to 536 s each on 16 vCPUs (AMD EPYC)."]}